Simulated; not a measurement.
{"material": "P-6m2 WN(0001) on Fdd2 Ag₂O₃(010)", "family": "metals on semiconductors and insulators", "design": {"substrate": "Ag2O3", "film": "WN", "fit": 1}, "method": "One abrupt interface between two stoichiometric slabs in vacuum, at 0 K, with the film strained to the substrate. Indices are on the axes of each space group's standard setting. Each crystal was relaxed beforehand in r²SCAN+rVV10 in VASP. The learned potential PET-MAD ranked its faces and endings, and with D3 chose the arrangement, and but for magnetic metals and some other magnets set the film's thinning and inner displacements and each slab's far face, which DFT holds as they are. r²SCAN+rVV10 in our DFT code (PAW, 480 eV, dipole correction) relaxed up to 6 Å on each side of the interface, and the same atoms of each slab alone, for up to three pairs of endings. The values are those of the pair with the highest work of separation less the cost of its two cuts, which is the potential's less what the bare slabs gain in DFT. Band edges are those of the unstrained bulk crystals in HSE06, plus any spin–orbit shift from r²SCAN in VASP, lined up by the atoms' potentials in each slab's middle, and followed to the interface along any field there.", "check_against_measurements": {"summary": "The barriers were compared with published measurements on 249 pairs, whatever face was measured and with a pair's two barriers related by its measured gap, and were 0.45 eV off for electrons and 0.53 for holes (root mean square), with the largest misses on wide gaps. Their differences between two substrates under one metal beat predicting none, though for electrons only narrowly without the gaps of over 5 eV, but those between two metals on one substrate didn't: they were 0.44 eV off against 0.38, though 70% of those measured at 0.2 eV or more had the right sign. The works were compared with those of 62 pairs, mostly from liquid drops on ceramics or glass and then raised by 28% (the median by which the solid metals' calculated surface energies exceed their liquids' measured surface tensions), and were 0.76 J/m² too high on average, most of all on nitrides, SiC and diamond, and their differences were worse than predicting none (1.04 against 0.54 J/m²). The dipole is unchecked. Where two metals' barriers were calculated to differ by 0.65 eV or more, the measured difference was typically a third of that, so a ranking of metals is the calculation's, and may not hold in real contacts. The 25 electron barriers that were calculated at 0.6 eV or less, with 1.5 eV or more for holes, were 0.5 eV too low on average. About a fifth of the library was added after this comparison: most of its magnets, ordered alloys and semimetals, every crystal of over 24 atoms, and those with Pr, Nd or a noble gas. Eleven electron barriers with those metals, seven of them Cr's, were then 0.77 eV off, or 0.43 without Cr on BN, which was 2.2 eV too low. Three more were stopped unfinished.", "properties": {"electron barrier": {"bar": "missed, with an error in a change of substrate of 0.63 eV, against a bar of 0.40 and 1.31 for predicting no change", "least_change_taken_as_resolved": "0.65 eV"}, "hole barrier": {"bar": "missed, with an error in a change of substrate of 0.80 eV, against a bar of 0.40 and 1.71 for predicting no change", "least_change_taken_as_resolved": "0.8 eV"}}, "failed": {"a barrier's change between two metals on one substrate": "an error of 0.44 eV, against a bar of 0.40 and 0.38 for predicting no change", "work of separation": "an error in a change of 1.04 J/m², against a bar of 0.45 and 0.54 for predicting no change"}}, "known_limit": "Against measurements of liquid metals on crystals with a gap, this method's works of separation did worse than predicting no change. They are those of ideal, clean faces, and can be many times the measured ones, above all on diamond, SiC and nitrides. Our DFT code often warns that a k-mesh, which is shifted off Γ, lacks the crystal's symmetry. For 107 bulk crystals with that warning, the HSE06 gaps were within 0.1 eV of VASP's. Its effect on the slabs is untested.", "warnings": ["Nothing tests how far the two crystals would react in time, or whether this interface could be grown. Other faces, endings or oxygen contents can give very different values."], "caution": "Some of these results are doubtful; see the notes after them.", "substrate": {"formula": "Ag2O3", "space_group": "Fdd2", "lattice_lengths_A": [10.478, 12.9, 3.621], "face": "(010)", "cells_in_the_ending": 1, "outer_planes_before_relaxing": "O, Ag at 0.5 Å, O at 1.1 Å, Ag at 1.7 Å", "on_the_relaxed_bare_face": "each element's outermost atom lies at a depth of 0.0 Å for O and 0.5 Å for Ag", "hse06_gap_eV": 1.7, "r2scan_rvv10_gap_without_spin_orbit_coupling_eV": 0.71, "spin_orbit_coupling_included": true, "bare_ionisation_energy_eV": 7.61, "bare_electron_affinity_eV": 5.91}, "film": {"formula": "WN", "space_group": "P-6m2", "lattice_lengths_A": [2.845, 2.845, 2.888], "face": "(0001)", "cells_in_the_ending": 1, "outer_planes_before_relaxing": "W, N at 1.4 Å, W at 2.9 Å", "on_the_relaxed_bare_face": "each element's outermost atom lies at a depth of 0.0 Å for W and 1.4 Å for N", "note": "The lattice lengths are the unstrained crystal's, and the bare levels the strained film's.", "bare_work_function_eV": 5.36}, "fit": "11 cells of WN(0001) on 4 of Ag₂O₃(010), with [41-50] along [001], in 75.9 Å² and 228 atoms; the film is strained by +3.2% and −4.7% in the plane and +0.6% along its normal", "values": {"electron_barrier_eV": 0.37, "hole_barrier_eV": 1.33, "work_of_separation_J_per_m2": 9.02, "shortest_distance_across_A": 1.99, "interface_dipole_eV": -0.92}, "standard_errors": {}, "definitions": {"electron_barrier_eV": "The substrate's conduction edge less the Fermi level.", "hole_barrier_eV": "The Fermi level less the substrate's valence edge.", "work_of_separation_J_per_m2": "The energy to part the interface into two relaxed slabs, with the film still strained.", "shortest_distance_across_A": "The shortest distance between an atom of the substrate and one of the film.", "interface_dipole_eV": "How far joining raises the film's levels against the substrate's, from where a common vacuum level puts them."}, "search": ["the learned potential PET-MAD, with D3's dispersion, relaxed 64 placings of 2 pairs of endings, and has a work of separation of 9.54 J/m² for this one", "Ag₂O₃ ends, before relaxing and in one cell of its face, in O, Ag at 0.5 Å, O at 1.1 Å, Ag at 1.7 Å", "WN ends, before relaxing and in one cell of its face, in W, N at 1.4 Å, W at 2.9 Å"], "other_endings": [], "bonding": "shortest distance across 1.99 Å (W–O, the film's atom first); contacts within 1.17 times their covalent radii and 0.7 Å of both atoms' shortest: W–O 31.6 per nm² at 1.99–2.07 Å", "structure": {"cell_A": [[-7.242, 0.0, 0.0], [0.0, -10.478, 0.0], [0.0, 0.0, 48.0]], "symbols": "O Ag O Ag O O Ag O Ag O O Ag O Ag O O Ag O Ag O O Ag O Ag O O Ag O Ag O O Ag O Ag O O Ag O Ag O O Ag O Ag O O Ag O Ag O O Ag O Ag O O Ag O Ag O O Ag O Ag O O Ag O Ag O O Ag O Ag O O Ag O Ag O O Ag O Ag O O Ag O Ag O O Ag O Ag O O Ag O Ag O O Ag O Ag O O Ag O Ag O O Ag O Ag O O Ag O Ag O O Ag O Ag O O Ag O Ag O O Ag O Ag O O Ag O Ag O N W N W N W N W N W N W N W N W N W N W N W N W N W N W N W N W N W N W N W N W N W N W N W N W N W N W N W N W N W N W N W N W N W N W N W N W N W N W N W N W N W N W N W N W", "substrate_atoms": 140, "positions_from_the_learned_potential_A": [[-2.82, -2.61, 7.46], [-4.2, -1.3, 7.93], [-3.83, -5.21, 8.2], [-2.63, -3.8, 9.02], [-4.86, -2.46, 9.6], [-2.23, -5.06, 10.61], [-5.43, -1.25, 11.1], [-3.07, -2.62, 11.72], [-5.45, -4.02, 12.31], [-5.84, -0.18, 12.77], [-4.94, -2.8, 13.87], [-6.33, -1.38, 14.33], [-2.15, -5.24, 14.93], [-4.52, -3.86, 15.53], [-3.13, -2.44, 15.99], [-4.03, -5.06, 17.09], [-3.62, -1.24, 17.55], [-4.87, -2.62, 18.15], [-3.62, -4.0, 18.76], [-4.03, -0.18, 19.22], [-3.13, -2.8, 20.32], [-4.52, -1.38, 20.78], [-3.96, -5.24, 21.38], [-2.71, -3.86, 21.98], [-4.94, -2.44, 22.44], [-2.22, -5.06, 23.54], [-5.45, -1.22, 24.01], [-3.02, -2.67, 24.68], [-5.54, -4.02, 25.23], [-5.89, -0.22, 25.8], [-5.4, -3.19, 27.05], [-0.22, -1.47, 26.65], [-1.95, -5.87, 29.54], [-3.33, -4.26, 27.43], [-2.61, -3.01, 29.57], [-6.44, -2.61, 7.46], [-0.58, -1.3, 7.93], [-0.21, -5.21, 8.2], [-6.26, -3.8, 9.02], [-1.24, -2.46, 9.6], [-5.85, -5.06, 10.61], [-1.81, -1.25, 11.1], [-6.69, -2.62, 11.72], [-1.83, -4.02, 12.31], [-2.22, -0.18, 12.77], [-1.32, -2.8, 13.87], [-2.71, -1.38, 14.33], [-5.77, -5.24, 14.93], [-0.9, -3.86, 15.53], [-6.75, -2.44, 15.99], [-0.41, -5.06, 17.09], [-7.24, -1.24, 17.55], [-1.25, -2.62, 18.15], [-7.24, -4.0, 18.76], [-0.41, -0.18, 19.22], [-6.75, -2.8, 20.32], [-0.9, -1.38, 20.78], [-0.34, -5.24, 21.38], [-6.33, -3.86, 21.98], [-1.32, -2.44, 22.44], [-5.84, -5.06, 23.54], [-1.83, -1.23, 24.02], [-6.75, -2.6, 24.61], [-1.68, -4.04, 25.19], [-2.28, -0.32, 25.8], [-1.37, -3.23, 27.02], [-3.93, -1.58, 26.63], [-4.52, -4.91, 29.55], [-7.08, -3.88, 28.42], [-5.19, -2.06, 29.55], [-1.01, -7.85, 7.46], [-2.39, -6.54, 7.93], [-2.02, -10.45, 8.2], [-0.82, -9.04, 9.02], [-3.05, -7.7, 9.6], [-0.42, -10.3, 10.61], [-3.62, -6.48, 11.1], [-1.26, -7.86, 11.72], [-3.64, -9.26, 12.31], [-4.03, -5.42, 12.77], [-3.13, -8.04, 13.87], [-4.52, -6.62, 14.33], [-0.34, 0.0, 14.93], [-2.71, -9.09, 15.53], [-1.32, -7.68, 15.99], [-2.22, -10.3, 17.09], [-1.81, -6.47, 17.55], [-3.06, -7.86, 18.15], [-1.81, -9.24, 18.76], [-2.22, -5.42, 19.22], [-1.32, -8.04, 20.32], [-2.71, -6.62, 20.78], [-2.15, 0.0, 21.38], [-0.9, -9.09, 21.98], [-3.13, -7.68, 22.44], [-0.41, -10.3, 23.54], [-3.66, -6.46, 24.0], [-1.26, -7.9, 24.62], [-3.55, -9.31, 25.29], [-4.23, -5.48, 25.75], [-3.22, -8.45, 27.07], [-5.61, -6.87, 26.66], [-0.62, -1.15, 29.52], [-1.4, -8.73, 28.42], [-6.52, -6.81, 29.52], [-4.63, -7.85, 7.46], [-6.01, -6.54, 7.93], [-5.64, -10.45, 8.2], [-4.45, -9.04, 9.02], [-6.67, -7.7, 9.6], [-4.04, -10.3, 10.61], [-0.0, -6.48, 11.1], [-4.88, -7.86, 11.72], [-0.02, -9.26, 12.31], [-0.41, -5.42, 12.77], [-6.75, -8.04, 13.87], [-0.9, -6.62, 14.33], [-3.96, 0.0, 14.93], [-6.33, -9.09, 15.53], [-4.94, -7.68, 15.99], [-5.84, -10.3, 17.09], [-5.43, -6.47, 17.55], [-6.68, -7.86, 18.15], [-5.43, -9.24, 18.76], [-5.84, -5.42, 19.22], [-4.94, -8.04, 20.32], [-6.33, -6.62, 20.78], [-5.77, 0.0, 21.38], [-4.52, -9.09, 21.98], [-6.75, -7.68, 22.44], [-4.03, -10.3, 23.54], [-0.0, -6.49, 24.0], [-4.84, -7.91, 24.7], [-7.23, -9.29, 25.22], [-0.45, -5.53, 25.75], [-6.97, -8.46, 27.02], [-2.05, -6.76, 26.55], [-3.23, -0.18, 29.53], [-5.77, -9.66, 28.34], [-3.92, -7.74, 29.56], [-5.98, -9.65, 40.54], [-4.38, -9.34, 39.41], [-5.89, -9.68, 37.88], [-4.31, -9.37, 36.5], [-5.88, -9.68, 35.07], [-4.33, -9.36, 33.62], [-5.88, -9.68, 32.13], [-4.31, -9.37, 30.73], [-0.71, -1.08, 40.54], [-6.36, -0.77, 39.41], [-0.62, -1.11, 37.88], [-6.29, -0.8, 36.5], [-0.61, -1.11, 35.07], [-6.29, -0.76, 33.63], [-0.61, -1.09, 32.21], [-6.29, -0.8, 30.75], [-3.35, -0.13, 40.54], [-1.75, -10.3, 39.41], [-3.25, -0.16, 37.88], [-1.68, -10.32, 36.5], [-3.24, -0.15, 35.07], [-1.68, -10.3, 33.62], [-3.25, -0.14, 32.2], [-1.66, -10.32, 30.75], [-0.05, -3.94, 40.54], [-5.7, -3.63, 39.41], [-7.2, -3.96, 37.88], [-5.63, -3.65, 36.5], [-7.19, -3.96, 35.07], [-5.64, -3.64, 33.62], [-7.19, -3.97, 32.14], [-5.62, -3.65, 30.76], [-2.69, -2.99, 40.54], [-1.09, -2.68, 39.41], [-2.6, -3.01, 37.88], [-1.02, -2.7, 36.5], [-2.58, -3.01, 35.07], [-1.01, -2.7, 33.63], [-2.58, -3.01, 32.23], [-1.02, -2.7, 30.77], [-5.32, -2.03, 40.54], [-3.72, -1.72, 39.41], [-5.23, -2.06, 37.88], [-3.65, -1.75, 36.5], [-5.22, -2.06, 35.07], [-3.66, -1.73, 33.63], [-5.23, -2.04, 32.21], [-3.66, -1.72, 30.8], [-6.64, -6.8, 40.54], [-5.04, -6.49, 39.41], [-6.55, -6.82, 37.88], [-4.97, -6.51, 36.5], [-6.54, -6.83, 35.07], [-4.98, -6.5, 33.63], [-6.54, -6.81, 32.21], [-4.99, -6.5, 30.78], [-2.03, -5.84, 40.54], [-0.43, -5.53, 39.41], [-1.94, -5.87, 37.88], [-0.36, -5.56, 36.5], [-1.92, -5.88, 35.07], [-0.36, -5.54, 33.63], [-1.92, -5.87, 32.22], [-0.36, -5.56, 30.75], [-4.66, -4.89, 40.54], [-3.06, -4.58, 39.41], [-4.57, -4.92, 37.88], [-3.0, -4.61, 36.5], [-4.56, -4.92, 35.07], [-2.99, -4.6, 33.64], [-4.56, -4.92, 32.22], [-2.98, -4.6, 30.81], [-1.37, -8.7, 40.54], [-7.01, -8.39, 39.41], [-1.28, -8.73, 37.88], [-6.95, -8.42, 36.5], [-1.26, -8.73, 35.06], [-6.95, -8.42, 33.61], [-1.27, -8.73, 32.14], [-6.96, -8.4, 30.72], [-4.0, -7.75, 40.54], [-2.4, -7.44, 39.41], [-3.91, -7.78, 37.88], [-2.34, -7.46, 36.5], [-3.9, -7.78, 35.07], [-2.33, -7.47, 33.62], [-3.92, -7.78, 32.22], [-2.35, -7.45, 30.77]], "relaxed_positions_A": [[-2.82, -2.61, 7.46], [-4.2, -1.3, 7.93], [-3.83, -5.21, 8.2], [-2.63, -3.8, 9.02], [-4.86, -2.46, 9.6], [-2.23, -5.06, 10.61], [-5.43, -1.25, 11.1], [-3.07, -2.62, 11.72], [-5.45, -4.02, 12.31], [-5.84, -0.18, 12.77], [-4.94, -2.8, 13.87], [-6.33, -1.38, 14.33], [-2.15, -5.24, 14.93], [-4.52, -3.86, 15.53], [-3.13, -2.44, 15.99], [-4.03, -5.06, 17.09], [-3.62, -1.24, 17.55], [-4.87, -2.62, 18.15], [-3.62, -4.0, 18.76], [-4.03, -0.18, 19.22], [-3.13, -2.8, 20.32], [-4.52, -1.38, 20.78], [-3.96, -5.24, 21.38], [-2.71, -3.86, 21.98], [-4.94, -2.44, 22.44], [-2.22, -5.06, 23.54], [-5.44, -1.22, 24.02], [-3.02, -2.66, 24.7], [-5.53, -4.03, 25.23], [-5.9, -0.22, 25.81], [-5.36, -3.25, 27.06], [-0.2, -1.5, 26.71], [-1.9, -6.01, 29.51], [-3.31, -4.36, 27.48], [-2.58, -3.23, 29.56], [-6.44, -2.61, 7.46], [-0.58, -1.3, 7.93], [-0.21, -5.21, 8.2], [-6.26, -3.8, 9.02], [-1.24, -2.46, 9.6], [-5.85, -5.06, 10.61], [-1.81, -1.25, 11.1], [-6.69, -2.62, 11.72], [-1.83, -4.02, 12.31], [-2.22, -0.18, 12.77], [-1.32, -2.8, 13.87], [-2.71, -1.38, 14.33], [-5.77, -5.24, 14.93], [-0.9, -3.86, 15.53], [-6.75, -2.44, 15.99], [-0.41, -5.06, 17.09], [-7.24, -1.24, 17.55], [-1.25, -2.62, 18.15], [-7.24, -4.0, 18.76], [-0.41, -0.18, 19.22], [-6.75, -2.8, 20.32], [-0.9, -1.38, 20.78], [-0.34, -5.24, 21.38], [-6.33, -3.86, 21.98], [-1.32, -2.44, 22.44], [-5.84, -5.06, 23.54], [-1.82, -1.24, 24.03], [-6.73, -2.59, 24.63], [-1.7, -4.05, 25.19], [-2.29, -0.33, 25.81], [-1.38, -3.26, 27.02], [-3.91, -1.61, 26.71], [-4.48, -5.11, 29.53], [-7.06, -4.05, 28.35], [-5.15, -2.25, 29.48], [-1.01, -7.85, 7.46], [-2.39, -6.54, 7.93], [-2.02, -10.45, 8.2], [-0.82, -9.04, 9.02], [-3.05, -7.7, 9.6], [-0.42, -10.3, 10.61], [-3.62, -6.48, 11.1], [-1.26, -7.86, 11.72], [-3.64, -9.26, 12.31], [-4.03, -5.42, 12.77], [-3.13, -8.04, 13.87], [-4.52, -6.62, 14.33], [-0.34, 0.0, 14.93], [-2.71, -9.09, 15.53], [-1.32, -7.68, 15.99], [-2.22, -10.3, 17.09], [-1.81, -6.47, 17.55], [-3.06, -7.86, 18.15], [-1.81, -9.24, 18.76], [-2.22, -5.42, 19.22], [-1.32, -8.04, 20.32], [-2.71, -6.62, 20.78], [-2.15, 0.0, 21.38], [-0.9, -9.09, 21.98], [-3.13, -7.68, 22.44], [-0.41, -10.3, 23.54], [-3.64, -6.47, 24.01], [-1.25, -7.88, 24.62], [-3.54, -9.32, 25.27], [-4.2, -5.48, 25.74], [-3.17, -8.48, 27.05], [-5.54, -6.86, 26.73], [-0.57, -1.38, 29.45], [-1.37, -8.94, 28.32], [-6.49, -6.94, 29.46], [-4.63, -7.85, 7.46], [-6.01, -6.54, 7.93], [-5.64, -10.45, 8.2], [-4.45, -9.04, 9.02], [-6.67, -7.7, 9.6], [-4.04, -10.3, 10.61], [-0.0, -6.48, 11.1], [-4.88, -7.86, 11.72], [-0.02, -9.26, 12.31], [-0.41, -5.42, 12.77], [-6.75, -8.04, 13.87], [-0.9, -6.62, 14.33], [-3.96, 0.0, 14.93], [-6.33, -9.09, 15.53], [-4.94, -7.68, 15.99], [-5.84, -10.3, 17.09], [-5.43, -6.47, 17.55], [-6.68, -7.86, 18.15], [-5.43, -9.24, 18.76], [-5.84, -5.42, 19.22], [-4.94, -8.04, 20.32], [-6.33, -6.62, 20.78], [-5.77, 0.0, 21.38], [-4.52, -9.09, 21.98], [-6.75, -7.68, 22.44], [-4.03, -10.3, 23.54], [0.01, -6.48, 24.0], [-4.82, -7.9, 24.71], [-7.22, -9.28, 25.21], [-0.44, -5.53, 25.76], [-6.92, -8.43, 26.99], [-1.99, -6.78, 26.6], [-3.2, -0.43, 29.37], [-5.83, -9.91, 28.22], [-3.86, -7.84, 29.45], [-5.91, -10.02, 40.58], [-4.31, -9.71, 39.46], [-5.82, -10.05, 37.92], [-4.24, -9.74, 36.55], [-5.81, -10.04, 35.15], [-4.37, -9.63, 33.31], [-5.82, -9.81, 31.78], [-4.26, -9.53, 30.48], [-0.64, -1.45, 40.58], [-6.29, -1.14, 39.46], [-0.55, -1.48, 37.92], [-6.22, -1.17, 36.55], [-0.56, -1.48, 35.17], [-6.19, -1.14, 33.71], [-0.56, -1.32, 32.18], [-6.27, -1.0, 30.69], [-3.28, -0.5, 40.58], [-1.68, -10.66, 39.46], [-3.18, -0.52, 37.92], [-1.61, -10.69, 36.55], [-3.15, -0.55, 35.21], [-1.8, -10.52, 33.51], [-3.22, -0.25, 31.88], [-1.62, -10.49, 30.59], [0.02, -4.31, 40.58], [-5.63, -4.0, 39.46], [-7.13, -4.33, 37.92], [-5.56, -4.02, 36.55], [-7.13, -4.32, 35.15], [-5.7, -3.87, 33.5], [-7.13, -4.15, 31.97], [-5.6, -3.83, 30.65], [-2.62, -3.36, 40.58], [-1.02, -3.04, 39.46], [-2.53, -3.38, 37.92], [-0.95, -3.07, 36.55], [-2.53, -3.37, 35.12], [-0.92, -3.07, 33.65], [-2.54, -3.21, 32.18], [-0.99, -2.88, 30.74], [-5.25, -2.4, 40.58], [-3.65, -2.09, 39.46], [-5.16, -2.43, 37.92], [-3.58, -2.12, 36.55], [-5.19, -2.43, 35.16], [-3.63, -2.07, 33.74], [-5.18, -2.24, 32.12], [-3.63, -1.91, 30.73], [-6.57, -7.17, 40.58], [-4.97, -6.85, 39.46], [-6.48, -7.19, 37.92], [-4.9, -6.88, 36.55], [-6.5, -7.19, 35.12], [-4.86, -6.94, 33.67], [-6.51, -7.08, 32.2], [-4.97, -6.71, 30.75], [-1.96, -6.21, 40.58], [-0.36, -5.9, 39.46], [-1.87, -6.24, 37.92], [-0.29, -5.93, 36.55], [-1.87, -6.24, 35.13], [-0.33, -5.82, 33.64], [-1.9, -6.1, 32.17], [-0.33, -5.76, 30.74], [-4.59, -5.26, 40.58], [-2.99, -4.95, 39.46], [-4.5, -5.29, 37.92], [-2.93, -4.98, 36.55], [-4.49, -5.29, 35.14], [-2.99, -4.91, 33.62], [-4.55, -5.18, 32.18], [-2.95, -4.79, 30.81], [-1.3, -9.07, 40.58], [-6.94, -8.76, 39.46], [-1.21, -9.1, 37.92], [-6.88, -8.79, 36.55], [-1.21, -9.1, 35.1], [-6.92, -8.84, 33.57], [-1.22, -8.96, 31.98], [-6.94, -8.58, 30.57], [-3.93, -8.12, 40.58], [-2.34, -7.81, 39.46], [-3.84, -8.14, 37.92], [-2.27, -7.83, 36.55], [-3.85, -8.12, 35.23], [-2.34, -7.88, 33.71], [-3.9, -8.0, 32.03], [-2.31, -7.62, 30.71]], "largest_force_eV_per_A": 0.082}, "notes_on_the_results": {"warnings": ["The slab of Ag₂O₃ carries a field, by which its levels are put 0.15 eV lower at the interface than in its middle. The values are less sure for that.", "Alone, the slab of Ag₂O₃ has states deep in its gap, as a face that isn't fully reconstructed does. Its bare levels, the dipole and the work may therefore be far from a real surface's, and so may the line-up where the crystals hardly bond.", "The joined cell has rearranged, moving an atom of O in Ag₂O₃ by 2.3 Å, and another search could end elsewhere.", "The crystals have begun to react or mix, and the values include that. These atoms have lost at least half of their shortest bonds to their own crystal, and are bonded to the other: 8 O of Ag₂O₃ (from Ag to W)."]}, "run_times": ["structure search with the learned potential PET-MAD and D3 (228 atoms): 715 s on 16 vCPUs (Intel Xeon).", "r²SCAN+rVV10 potentials and edges of a bulk crystal in our DFT code (10 atoms): 10 s on 16 vCPUs (Intel Xeon).", "HSE06 band edges of a bulk crystal in our DFT code (10 atoms): 29 s on 16 vCPUs (Intel Xeon).", "r²SCAN+rVV10 relaxation of a slab in our DFT code, 4 runs (88 to 228 atoms): 47 to 1,931 s each on 16 vCPUs (AMD EPYC).", "r²SCAN+rVV10 single point of a slab in our DFT code (228 atoms): 465 s on 60 vCPUs (AMD EPYC).", "r²SCAN+rVV10 single point of a slab in our DFT code, 2 runs (88 to 140 atoms): 76 to 220 s each on 16 vCPUs (AMD EPYC)."]}